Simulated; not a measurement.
{"formula": "GaAtCl", "space_group": "C2/m", "property": "Bader charges", "method": {"name": "r²SCAN+rVV10, with Bader's analysis of the density", "program": "our DFT code", "known_error": "In our tests on over 100 crystals, our DFT code's and VASP's mean charges of an element differed by 0.01 e in the median, and by about 0.3 e at most, in perchlorates, where our DFT code's match a calculation with all the electrons."}, "notes": ["A Bader charge is not an oxidation state: in a salt it's usually smaller, and in an alloy it also counts how the atoms share the space.", "Our own script averages the atoms' charges, and gives any maximum of the density on a bond between two like atoms of a non-metal or metalloid to those atoms.", "The values leave out spin–orbit coupling.", "The remaining notes are on the crystal's structure and ground state.", "Nearly all the compounds of At from which the hull is built are copies of like elements' compounds, so a missing competing phase is likelier than usual.", "Spin–orbit coupling, left out unless a result names it, is strong in At. In our r²SCAN tests it raised four astatides' formation energies by 0.2 eV per At atom, lowered KAtF₄'s by as much, and narrowed the astatides' gaps by up to 0.9 eV.", "The gap in r²SCAN+rVV10 is typically 20 to 30% too narrow, by our tests.", "With spin–orbit coupling a gap in r²SCAN+rVV10 is usually too narrow, so it needn't be nearer the real one than the gap without."], "structure": {"cell": {"a": 16.453, "b": 4.099, "c": 6.504, "beta": 107.09}, "sites": [["Ga", "4i", 0.0754, 0, 0.025], ["At", "4i", 0.3767, 0, 0.2011], ["Cl", "4i", 0.1623, 0, 0.3481]], "relaxed_in": "r²SCAN+rVV10", "starting_structure": "a guess, made by putting other elements into another crystal's structure, with its cell estimated from like compounds, by learned potentials and a fit to DFT's volumes"}, "values": {"mean_charges_e": {"Ga": 0.82, "At": -0.22, "Cl": -0.61}, "mean_basin_volumes_Å3": {"Ga": 18.1, "At": 50.8, "Cl": 34.9}}, "ground_state": {"method": "r²SCAN+rVV10", "program": "our DFT code", "energy_above_hull_meV_per_atom": 5, "magnetic_order": "none"}, "run_times": {"this_property": ["Our DFT code, r²SCAN+rVV10 single point with Bader charges (6 atoms, 200 k-points): 42 s on 4 vCPUs (Intel Xeon)."]}}